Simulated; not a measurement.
{"material": "P-4m2 AlGaAs₂(100) [zincblende (110)] on P4mm BaTiO₃(110)", "family": "junctions of semiconductors and insulators", "design": {"substrate": "BaTiO3", "film": "AlGaAs2", "fit": 1}, "method": "One abrupt interface between two stoichiometric slabs in vacuum, at 0 K, with the film strained to the substrate. Indices are on the axes of each space group's standard setting. Each crystal was relaxed beforehand in r²SCAN+rVV10 in VASP. The learned potential PET-MAD ranked its faces and endings, and with D3 chose the arrangement, and but for magnetic metals and some other magnets set the film's thinning and inner displacements and each slab's far face, which DFT holds as they are. r²SCAN+rVV10 in our DFT code (PAW, 480 eV, dipole correction) relaxed up to 6 Å on each side of the interface, and the same atoms of each slab alone, for up to three pairs of endings. The values are those of the pair with the highest work of separation less the cost of its two cuts, which is the potential's less what the bare slabs gain in DFT. Band edges are those of the unstrained bulk crystals in HSE06, plus any spin–orbit shift from r²SCAN in VASP, lined up by the atoms' potentials in each slab's middle, and followed to the interface along any field there.", "check_against_measurements": {"summary": "The valence offsets were compared with published measurements on 103 pairs, whatever face was measured, and the conduction offsets on 40, many of them derived from measured gaps. They were 0.91 and 0.93 eV off (root mean square). Half of the valence offsets were within 0.38 eV, but 19 missed by over 1 eV, and the worst by 3.9 eV. Sorted afterwards, those with a face that is said to be made neutral by a partly filled plane, or with a warning of a field, did no better than predicting no change, and those with a gap of over 6 eV were about 1.2 eV off. The work and the dipole are unchecked. About a fifth of the library was added after this comparison: most of its magnets, ordered alloys and semimetals, every crystal of over 24 atoms, and those with Pr, Nd or a noble gas.", "properties": {"valence offset": {"bar": "missed, with a mean error in a change of 0.92 eV, against a bar of 0.35 and 1.76 for predicting no change", "least_change_taken_as_resolved": "0.95 eV"}, "conduction offset": {"bar": "missed, with a mean error in a change of 0.70 eV, against a bar of 0.35 and 1.42 for predicting no change", "least_change_taken_as_resolved": "0.95 eV"}}}, "warnings": ["Under this face, AlGaAs₂'s ordered cell has planes with unlike shares of Ga and Al, where a random alloy's are alike. So its bare levels and the values belong to this ordering and ending, and needn't be the alloy's.", "AlGaAs₂ is a small ordered cell, which stands for a crystal whose mixed atoms are usually disordered. Its gap and band edges may differ from a random one's by a few tenths of an eV.", "Nothing tests how far the two crystals would react in time, or whether this interface could be grown. Other faces, endings or oxygen contents can give very different values."], "caution": "Some of these results are doubtful; see the notes after them.", "substrate": {"formula": "BaTiO3", "space_group": "P4mm", "lattice_lengths_A": [3.976, 3.976, 4.038], "face": "(110)", "cells_in_the_ending": 1, "outer_planes_before_relaxing": "O, BaTiO at 1.4 Å, O₂ at 2.8 Å (the cut goes through a plane of O₂, and leaves it partly filled, with O)", "on_the_relaxed_bare_face": "each element's outermost atom lies at a depth of 0.0 Å for O, 1.0 Å for Ba and 1.2 Å for Ti", "hse06_gap_eV": 3.28, "r2scan_rvv10_gap_without_spin_orbit_coupling_eV": 2.21, "spin_orbit_coupling_included": true, "bare_ionisation_energy_eV": 6.91, "bare_electron_affinity_eV": 3.62}, "film": {"formula": "AlGaAs2", "space_group": "P-4m2", "lattice_lengths_A": [3.996, 3.996, 5.672], "face": "(100)", "cells_in_the_ending": 1, "outer_planes_before_relaxing": "AlAs, GaAs at 2.0 Å", "on_the_relaxed_bare_face": "each element's outermost atom lies at a depth of 0.0 Å for As, 0.7 Å for Al and 2.2 Å for Ga", "note": "The lattice lengths are the unstrained crystal's, and the bare levels the strained film's.", "hse06_gap_eV": 1.75, "r2scan_rvv10_gap_without_spin_orbit_coupling_eV": 1.46, "spin_orbit_coupling_included": true, "bare_ionisation_energy_eV": 5.39, "bare_electron_affinity_eV": 3.64}, "fit": "1 cell of AlGaAs₂(100) on 1 of BaTiO₃(110), with [010] along [001], in 22.7 Å² and 59 atoms; the film is strained by +1.1% and −0.9% in the plane and +0.2% along its normal", "values": {"valence_offset_eV": 3.27, "conduction_offset_eV": 1.74, "work_of_separation_J_per_m2": 1.69, "shortest_distance_across_A": 1.8, "interface_dipole_eV": 1.75, "alignment": "staggered (type II), with the lower conduction edge in BaTiO₃ and the higher valence edge in AlGaAs₂"}, "standard_errors": {"valence_offset_eV": 0.2, "conduction_offset_eV": 0.2, "interface_dipole_eV": 0.2}, "definitions": {"valence_offset_eV": "The film's valence edge less the substrate's.", "conduction_offset_eV": "The film's conduction edge less the substrate's.", "work_of_separation_J_per_m2": "The energy to part the interface into two relaxed slabs, with the film still strained.", "shortest_distance_across_A": "The shortest distance between an atom of the substrate and one of the film.", "interface_dipole_eV": "How far joining raises the film's levels against the substrate's, from where a common vacuum level puts them.", "standard_errors": "Rough allowances for tied endings, a field in a slab, charge in r²SCAN's bands or a semimetal's gap on the k-mesh. They aren't statistical, and leave out the method's own error."}, "search": ["the learned potential PET-MAD, with D3's dispersion, relaxed 32 placings of 2 pairs of endings, and has a work of separation of 1.80 J/m² for this one", "BaTiO₃ ends, before relaxing and in one cell of its face, in O, BaTiO at 1.4 Å, O₂ at 2.8 Å (the cut goes through a plane of O₂, and leaves it partly filled, with O)", "AlGaAs₂ ends, before relaxing and in one cell of its face, in AlAs, GaAs at 2.0 Å", "AlGaAs₂'s indices are on its ordered cell's axes, and its (100) is the (110) face of its parent zincblende"], "other_endings": ["in the same DFT with AlGaAs₂ ending in GaAs, AlAs at 2.0 Å, which ranks 0.55 J/m² behind: valence offset +3.23 eV, conduction offset +1.70 eV, dipole +1.86 eV and work of separation 1.15 J/m², with a bare ionisation energy of 5.53 eV for AlGaAs₂ and Ga–O nearest across (its joined cell's furthest atom, of O, moved 0.27 Å; less sure, for a field in a slab and charge in r²SCAN's own bands)"], "bonding": "shortest distance across 1.80 Å (Al–O, the film's atom first); contacts within 1.17 times their covalent radii and 0.7 Å of both atoms' shortest: Al–O 4.4 per nm² at 1.80 Å, As–Ba 4.4 per nm² at 3.25 Å", "structure": {"cell_A": [[4.038, 0.0, 0.0], [0.0, 5.623, 0.0], [0.0, 0.0, 57.6]], "symbols": "O Ba Ti O O O Ba Ti O O O Ba Ti O O O Ba Ti O O O Ba Ti O O O Ba Ti O O O Ba Ti O O Ga As Al As Ga As Al As Ga As Al As Ga As Al As Ga As Al As Ga As Al As", "substrate_atoms": 35, "positions_from_the_learned_potential_A": [[1.97, 1.4, 7.18], [4.04, 5.62, 8.2], [2.06, 2.59, 8.44], [3.96, 2.93, 8.36], [1.96, 4.35, 9.68], [1.98, 1.46, 9.85], [0.02, 2.79, 11.2], [2.1, 5.54, 11.15], [3.95, 5.61, 11.15], [1.97, 1.41, 12.58], [1.97, 4.22, 12.58], [0.01, 0.0, 13.98], [2.09, 2.81, 13.98], [3.95, 2.81, 13.98], [1.97, 4.22, 15.39], [1.97, 1.41, 15.39], [0.01, 2.81, 16.79], [2.09, 0.0, 16.79], [3.95, 0.0, 16.79], [1.97, 1.41, 18.2], [1.97, 4.22, 18.2], [0.01, 0.0, 19.61], [2.09, 2.81, 19.61], [3.95, 2.81, 19.61], [1.98, 4.23, 21.08], [1.97, 1.42, 21.04], [0.02, 2.83, 22.38], [2.1, 5.61, 22.42], [3.93, 0.03, 22.46], [1.96, 1.48, 23.81], [1.93, 4.39, 23.98], [4.03, 0.12, 25.48], [2.11, 2.78, 25.06], [3.93, 2.92, 25.09], [1.91, 1.71, 26.6], [3.88, 0.01, 49.73], [1.87, 1.16, 50.42], [1.87, 2.39, 48.29], [3.89, 3.79, 48.17], [3.89, 5.23, 46.17], [1.87, 1.03, 46.21], [1.87, 2.41, 44.19], [3.89, 3.8, 44.19], [3.88, 5.22, 42.19], [1.87, 1.01, 42.19], [1.87, 2.41, 40.18], [3.89, 3.8, 40.18], [3.88, 5.22, 38.18], [1.87, 1.01, 38.18], [1.87, 2.41, 36.18], [3.89, 3.8, 36.18], [3.88, 5.22, 34.17], [1.87, 1.01, 34.17], [1.86, 2.41, 32.15], [3.88, 3.81, 32.2], [3.88, 5.21, 30.16], [1.87, 0.99, 30.17], [1.87, 2.5, 28.22], [3.89, 3.89, 28.17]], "relaxed_positions_A": [[1.97, 1.4, 7.18], [4.04, 5.62, 8.2], [2.06, 2.59, 8.44], [3.96, 2.93, 8.36], [1.96, 4.35, 9.68], [1.98, 1.46, 9.85], [0.02, 2.79, 11.2], [2.1, 5.54, 11.15], [3.95, 5.61, 11.15], [1.97, 1.41, 12.58], [1.97, 4.22, 12.58], [0.01, 0.0, 13.98], [2.09, 2.81, 13.98], [3.95, 2.81, 13.98], [1.97, 4.22, 15.39], [1.97, 1.41, 15.39], [0.01, 2.81, 16.79], [2.09, 0.0, 16.79], [3.95, 0.0, 16.79], [1.97, 1.41, 18.2], [1.97, 4.22, 18.2], [0.01, 0.0, 19.61], [2.09, 2.81, 19.61], [3.95, 2.81, 19.61], [1.98, 4.23, 21.07], [1.97, 1.42, 21.02], [0.02, 2.83, 22.38], [2.1, 5.61, 22.42], [3.93, 0.03, 22.44], [1.97, 1.48, 23.8], [1.93, 4.4, 23.96], [4.04, 0.12, 25.47], [2.11, 2.77, 25.06], [3.93, 2.91, 25.06], [1.92, 1.69, 26.58], [3.87, 0.03, 49.73], [1.86, 1.19, 50.42], [1.86, 2.42, 48.29], [3.88, 3.81, 48.17], [3.88, 5.26, 46.17], [1.86, 1.05, 46.21], [1.86, 2.43, 44.19], [3.88, 3.82, 44.19], [3.87, 5.24, 42.18], [1.86, 1.03, 42.18], [1.86, 2.43, 40.18], [3.88, 3.82, 40.18], [3.87, 5.24, 38.18], [1.86, 1.03, 38.18], [1.86, 2.43, 36.18], [3.88, 3.82, 36.18], [3.87, 5.24, 34.17], [1.86, 1.03, 34.17], [1.86, 2.43, 32.15], [3.87, 3.83, 32.19], [3.87, 5.22, 30.16], [1.85, 1.01, 30.15], [1.86, 2.5, 28.2], [3.87, 3.9, 28.14]], "largest_force_eV_per_A": 0.019}, "notes_on_the_results": {"warnings": ["The slab of BaTiO₃ carries a field, by which its levels are put 0.20 eV lower at the interface than in its middle. The values are less sure for that.", "BaTiO₃'s bare levels, and so the dipole, are those of its partly filled plane, and may be far from a real surface's. So may the line-up, where the crystals hardly bond.", "In r²SCAN's narrower gaps the two crystals' bands overlap, so charge that passes between them may make the offsets too small."]}, "run_times": ["structure search with the learned potential PET-MAD and D3 (59 atoms): 183 s on 16 vCPUs (AMD EPYC).", "r²SCAN+rVV10 potentials and edges of a bulk crystal in our DFT code, 2 runs (4 to 5 atoms): 7 s each on 16 vCPUs (Intel Xeon).", "HSE06 band edges of a bulk crystal in our DFT code, 2 runs (4 to 5 atoms): 9 to 14 s each on 16 vCPUs (AMD EPYC, Intel Xeon).", "r²SCAN+rVV10 relaxation of a slab in our DFT code, 5 runs (24 to 59 atoms): 21 to 217 s each on 16 vCPUs (AMD EPYC, Intel Xeon).", "r²SCAN+rVV10 single point of a slab in our DFT code, 5 runs (24 to 59 atoms): 15 to 63 s each on 16 vCPUs (AMD EPYC, Intel Xeon)."]}